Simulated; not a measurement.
{"property": "nucleation of a metal on a surface: a small cluster, flat against heaped", "metal": "Ru", "atoms": 4, "substrate": "monolayer MoS₂", "series": ["Ru clusters on monolayer MoS₂, by the number of atoms", "Clusters of 4 atoms on monolayer MoS₂, by the metal", "Clusters of 4 Ru atoms, by the substrate"], "slab": "It's one free-standing layer. Its cell has 48 atoms.", "method": "Plane-wave PAW DFT, with a dipole correction, a 2×2 k-mesh and 0.03 eV of Gaussian smearing, from which the energies are extrapolated to none. r²SCAN+rVV10 (cutoff 450 eV) chose the structures. PBEsol (420 eV) and rev-vdW-DF2 (420 eV) relaxed those again wherever they give a value, with no wider search. Each of these has its own lattice constant. HSE06+D3(BJ) (420 eV) gives single points on r²SCAN+rVV10's structures. In the DFT code each final energy had a search for lower electronic states with collinear spins, which doesn't try every magnetic order. There is no spin–orbit, zero-point or thermal term, and no vibrations were calculated. The free atom is in each method's lowest state, which needn't be the real atom's.", "search": "The learned potentials PET-MAD-S v1.6.0 and PET-OMat-S v1.0.0 (with D3) and a third one relaxed 450 random, grown and altered starts, and any that split or came within 4.3 Å of its periodic image was dropped. r²SCAN+rVV10 at 450 eV on a 1×1 k-mesh shifted off Γ began to relax 20 of their low structures, and went on with 6, of which 2 had the full settings. A potential also chose some of the relaxations' steps, but every structure here ends on DFT's own forces (at most 0.06 eV/Å, or 0.08 in the other relaxed methods).", "definitions": "A cluster is heaped if an atom sits on top of others, or stands over 1.2 Å above one and clearly further from the slab, so an upright one counts. Any other is called flat, and can be tilted, puckered or even three-dimensional. Either may be a saddle. One under which a bond of the slab has parted counts apart, as reacted. Reactions, alloying and defects weren't searched for. But for their difference, the energies are of the lower of flat and heaped, and a positive binding is a gain.", "known_errors": "This method missed our own marks against measurements. In r²SCAN+rVV10, dimers' binding on metals had a median error of 47% (0.09 eV; always guessing the measured median gives 34%), too strong in 6 of 14, with the right sign in 10 of 11 changes over 0.1 eV. Lone atoms' binding, nearly all on metals, had a median error of 26% (0.53 eV; always guessing the measured median gives 15%), too strong in 21 of 26, with the right sign in 48 of 62 changes over 0.1 eV. Whether the flat cluster of six is the lower gave the observed wetting in 50 of 59 pairs, and wrongly said 'wets' in 9 and 'does not wet' in 0, while guessing that metals alone are wetted gets 50. No nitride, silica or passivated face was among these. A search of twice the effort from another seed, on 25 random pairs of this sort, ended over 0.1 eV lower for 8 of 129 structures and as much higher for 1 (by at most 1.2 eV, or 11% of that one's binding against free atoms). It found 6 forms that the first hadn't, and missed 3. With a denser mesh (and a metal one layer thicker) or a wider sheet, the binding per atom of 12 clusters of four against free atoms moved by at most 0.09 eV (2%). Heaped less flat moved by at most 0.11 eV (10% of its mean size), but for one case whose new search missed the lowest heap, by 2.0 eV.", "doubts": ["Some of these results are doubtful; see the notes after them."], "energies_eV": {"heaped less flat, for the whole cluster (positive if flat is lower)": {"r²SCAN+rVV10": -1.02, "PBEsol": -1.14, "rev-vdW-DF2": -0.98, "HSE06+D3(BJ)": -0.8}, "binding per atom, against lone adatoms": {"r²SCAN+rVV10": 1.1, "PBEsol": 1.29, "rev-vdW-DF2": 1.27, "HSE06+D3(BJ)": 0.75}, "binding of the last atom, against a lone adatom": {"r²SCAN+rVV10": 1.9, "PBEsol": 1.79, "rev-vdW-DF2": 1.98}, "energy per atom over the bulk metal": {"r²SCAN+rVV10": 2.73, "PBEsol": 2.72, "rev-vdW-DF2": 2.7}, "binding per atom, against free atoms": {"r²SCAN+rVV10": 3.94, "PBEsol": 5.05, "rev-vdW-DF2": 4.46, "HSE06+D3(BJ)": 3.45}, "binding against two clusters, of 2 and 2 atoms": {"r²SCAN+rVV10": 2.82, "PBEsol": 2.67, "rev-vdW-DF2": 2.83, "HSE06+D3(BJ)": 1.92}}, "agreement_on_the_sign": {"heaped less flat, for the whole cluster (positive if flat is lower)": "all 4 methods agree", "binding per atom, against lone adatoms": "all 4 methods agree"}, "structures_in_r²SCAN+rVV10": {"surface_cell_ang": [[12.69, 0.0], [6.34, 10.99]], "flat": {"shape": "planar", "raised_atoms": 0, "distances_between_neighbours_ang": [2.23, 2.41, 2.41, 2.87], "each_atom's_nearest_in_the_slab_ang": ["S 2.14, S 2.27, S 2.46", "S 2.30", "S 2.13, S 2.27", "S 2.28"], "heights_over_the_clean_slab's_highest_atom_but_H_ang": [1.27, 2.02, 1.26, 2.0], "largest_move_of_a_slab_atom_but_H_ang": 0.18, "bader_charge_e": 0.89, "atoms'_Hirshfeld_moments_muB": [-0.3, 1.1, 0.1, 1.1], "moment_of_the_cell_muB": 2.0, "highest_filled_and_lowest_empty_level_on_the_mesh_from_the_vacuum_eV": [-4.7, -4.4], "binding_within_the_cluster_lifted_off_and_frozen_eV": 8.83, "binding_of_that_frozen_cluster_to_the_slab_eV": 5.89, "distance_to_its_periodic_image_ang": 9.5, "atoms_from_its_middle_ang": ["Ru 1.43 -1.14 -0.37", "Ru 1.12 1.13 0.38", "Ru -1.44 -1.13 -0.38", "Ru -1.11 1.14 0.36"], "nearest_slab_atoms_ang": ["S -0.01 -0.48 -1.81", "S -3.24 -0.53 -1.62", "S 3.22 -0.53 -1.63", "S -1.58 2.17 -1.62", "S 1.56 2.17 -1.62", "S 1.58 -3.27 -1.59", "S -1.60 -3.28 -1.57", "Mo -1.63 -1.47 -3.26", "Mo 1.61 -1.47 -3.26"]}, "heaped": {"shape": "three-dimensional", "raised_atoms": 1, "distances_between_neighbours_ang": [2.45, 2.45, 2.46, 2.63, 2.63, 2.63], "each_atom's_nearest_in_the_slab_ang": ["S 3.49", "S 2.18, S 2.36, S 2.36", "S 2.18, S 2.36, S 2.36", "S 2.18, S 2.36, S 2.36"], "heights_over_the_clean_slab's_highest_atom_but_H_ang": [3.22, 1.29, 1.29, 1.29], "largest_move_of_a_slab_atom_but_H_ang": 0.27, "bader_charge_e": 0.84, "atoms'_Hirshfeld_moments_muB": [1.6, 0.0, 0.0, 0.0], "moment_of_the_cell_muB": 2.0, "highest_filled_and_lowest_empty_level_on_the_mesh_from_the_vacuum_eV": [-4.57, -3.89], "binding_within_the_cluster_lifted_off_and_frozen_eV": 10.04, "binding_of_that_frozen_cluster_to_the_slab_eV": 5.7, "distance_to_its_periodic_image_ang": 10.1, "atoms_from_its_middle_ang": ["Ru 0.00 0.00 1.45", "Ru -1.32 -0.76 -0.48", "Ru 0.00 1.52 -0.48", "Ru 1.31 -0.76 -0.48"], "nearest_slab_atoms_ang": ["S 0.00 0.00 -2.04", "S -1.58 2.75 -1.73", "S 1.58 2.75 -1.73", "S 1.59 -2.74 -1.73", "S 3.17 -0.01 -1.73", "S -3.17 -0.01 -1.73", "S -1.59 -2.74 -1.73", "Mo 0.00 1.88 -3.43", "Mo 1.63 -0.94 -3.43", "Mo -1.63 -0.94 -3.43"]}}, "states_in_HSE06+D3(BJ)": {"flat": {"moment_of_the_cell_muB": 2.0, "highest_filled_and_lowest_empty_level_on_the_mesh_from_the_vacuum_eV": [-4.83, -3.98]}, "heaped": {"moment_of_the_cell_muB": 2.0, "highest_filled_and_lowest_empty_level_on_the_mesh_from_the_vacuum_eV": [-4.88, -3.6]}, "clean slab": {"band_edges_from_the_vacuum_on_a_3x3_mesh_through_Gamma_eV": [-6.38, -4.23]}, "D3's_part_of_heaped_less_flat_which_can_jump_with_coordination_eV": 0.28}, "lone_adatom": {"binding_against_the_free_atom_eV": {"r²SCAN+rVV10": 2.84, "PBEsol": 3.76, "rev-vdW-DF2": 3.19, "HSE06+D3(BJ)": 2.71}, "in_r²SCAN+rVV10": {"each_atom's_nearest_in_the_slab_ang": ["S 2.24, S 2.24, S 2.24"], "heights_over_the_clean_slab's_highest_atom_but_H_ang": [1.2], "largest_move_of_a_slab_atom_but_H_ang": 0.14, "bader_charge_e": 0.42, "atoms'_Hirshfeld_moments_muB": [1.3], "moment_of_the_cell_muB": 2.0, "highest_filled_and_lowest_empty_level_on_the_mesh_from_the_vacuum_eV": [-5.03, -4.4]}}, "free_atom's_unpaired_electrons": {"r²SCAN+rVV10": 4.0, "PBEsol": 4.0, "rev-vdW-DF2": 4.0, "HSE06+D3(BJ)": 4.0}, "bulk_metal_cohesive_energy_eV": {"r²SCAN+rVV10": 6.67, "PBEsol": 7.77, "rev-vdW-DF2": 7.16}, "clean_slab_in_r²SCAN+rVV10": {"band_edges_from_the_vacuum_on_a_3x3_mesh_through_Gamma_eV": [-6.16, -4.39]}, "other_runs": "Those of the lone adatom, the clean slab and the other references are in this pair's record of two atoms, and each smaller cluster's in its own.", "notes_on_the_results": {"doubts": ["With 2 Ru a reacted structure lies lower in r²SCAN+rVV10, so the intact ones that the energies use are only metastable."]}, "run_times": ["relaxations with a learned potential, and not DFT, 5 runs (52 atoms): 1 to 17 s each on one shared H100.", "search for a cluster's structures on the learned potential PET-MAD-S v1.6.0 (52 atoms): 150 s on 8 vCPUs (AMD EPYC).", "search for a cluster's structures on the learned potential PET-OMat-S v1.0.0 (52 atoms): 155 s on 8 vCPUs (AMD EPYC).", "r²SCAN+rVV10 points of a first look at a cluster, in the DFT code, 10 runs (52 atoms): 120 to 314 s each on 8 vCPUs (AMD EPYC).", "r²SCAN+rVV10 points of a first look at a cluster (first steps chosen on PET-MAD-S v1.6.0, corrected to them), in the DFT code, 5 runs (52 atoms): 117 to 207 s each on 8 vCPUs (AMD EPYC).", "r²SCAN+rVV10 points of a first look at a cluster (first steps chosen on PET-OMat-S v1.0.0, corrected to them), in the DFT code, 5 runs (52 atoms): 122 to 218 s each on 8 vCPUs (AMD EPYC).", "r²SCAN+rVV10 points that relax a cluster, in the DFT code, 2 runs (52 atoms): 88 to 99 s each on 8 vCPUs (AMD EPYC).", "r²SCAN+rVV10 points that relax a cluster (first steps chosen on PET-OMat-S v1.0.0, corrected to them), in the DFT code, 2 runs (52 atoms): 46 to 107 s each on 8 vCPUs (AMD EPYC).", "r²SCAN+rVV10 points that relax a cluster (first steps chosen on PET-MAD-S v1.6.0, corrected to them), in the DFT code, 2 runs (52 atoms): 35 to 54 s each on 8 vCPUs (AMD EPYC).", "r²SCAN+rVV10 points that relax a cluster, with the search for lower states, in the DFT code (52 atoms): 431 s on 16 vCPUs (AMD EPYC).", "r²SCAN+rVV10 points that relax a cluster, with the search for lower states (first steps chosen on PET-MAD-S v1.6.0, corrected to them), in the DFT code (52 atoms): 149 s on 16 vCPUs (AMD EPYC).", "PBEsol points that relax a cluster, with the search for lower states, in the DFT code (52 atoms): 98 s on 16 vCPUs (AMD EPYC).", "rev-vdW-DF2 points that relax a cluster, with the search for lower states, in the DFT code (52 atoms): 173 s on 16 vCPUs (AMD EPYC).", "HSE06+D3(BJ) single point of a cluster on its slab, with the search for lower states, in the DFT code, 2 runs (52 atoms): 58 to 103 s each on one H200.", "r²SCAN+rVV10 single points of a cluster lifted off its slab, with the search for lower states, in the DFT code, 2 runs (4 atoms): 158 to 428 s each on 8 vCPUs (AMD EPYC).", "PBEsol points that relax a cluster, with the search for lower states (first steps chosen on PET-MAD-S v1.6.0, corrected to them), in the DFT code (52 atoms): 62 s on 16 vCPUs (AMD EPYC).", "rev-vdW-DF2 points that relax a cluster, with the search for lower states (first steps chosen on PET-MAD-S v1.6.0, corrected to them), in the DFT code (52 atoms): 77 s on 16 vCPUs (AMD EPYC)."]}